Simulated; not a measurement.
{"property": "how strain changes a point defect's energies", "host": "wurtzite GaN", "formula": "GaN", "defect": "P on a site of N paired with an interstitial Li", "symbol": "P_N–Li_i", "method": "Plane-wave PAW DFT, in a supercell of 156 sites with one k-point away from Γ, Gaussian smearing of 0.01 eV and no symmetry, at 0 K and without vibrations, dispersion or spin–orbit coupling. Each charge starts from its own lowest site, structure and spin, which a search of many sites, rebonded shapes and random moves had found in r²SCAN and HSE06, without strain and with an older build. HSE06 relaxed the atoms to 0.005 eV/Å without strain, and to 0.01 at each strain of the series. DD-r²SCAN and r²SCAN each moved the atoms again, without strain. Each method has its own lattice and elastic constants, and its cutoff's middle is 510 eV in HSE06, 570 eV in DD-r²SCAN and 570 eV in r²SCAN. DD-r²SCAN is a dielectric-dependent global hybrid on r²SCAN, whose 18.4% of exact exchange is the inverse of r²SCAN's optical permittivity. G₀W₀ gives only the slope of the host's gap, on r²SCAN's orbitals and lattice and among 6×6×2 k-points, and warned that its gap or screening isn't converged. Each relaxed cell was searched for lower electronic states. A strained one starts from the unstrained structure and magnetic order, so another form may come lower under strain. Dipoles come from the stress less the perfect supercell's, averaged over the defect's own symmetry. Charged formation energies have Kumagai and Oba's correction, with r²SCAN's static permittivity and its slope in the strain. Their dipoles take the band edge's own slope, in place of the program's estimated offset.", "known_error": "Against measurements, and as a share of their mean size, HSE06 missed the volumes of 12 dopants in Si, Ge, GaAs and diamond by 20% on average, the pressure shifts of 16 levels in Si, Ge, GaAs and InP by 19%, and the traceless dipoles of 6 defects in Si and diamond by 26%, with every clear sign right. Most of those levels' shifts are largely the band's own. No other host was checked, and so no oxide or nitride.", "definitions": "Strain and stress are positive in tension. The conventional cell's a lies along x and its b in the plane of x and y, and tensors are listed as xx, yy, zz, yz, xz and xy. The elastic dipole is minus the formation energy's slope in the strain, with the atoms' chemical potentials fixed. The relaxation volume is that energy's slope in the pressure, where 1 Å³ is 6.24 meV/GPa. It's the crystal's change of volume at a fixed number of sites. An atom's listed neighbours are only its nearest, and may leave out bonds that are over about a tenth longer. A charged defect's values depend on where its electrons go, and have the Fermi level tied to the valence band's top unless they name the conduction band. Where a strain splits either edge, dipoles and slopes take its mean, while the series takes the highest valence state and the lowest conduction one. Under biaxial strain the crystal is a film on the named plane with a free face, and under uniaxial stress a bar along the named direction with free sides, both by linear elasticity. Slopes are for the printed orientation under each equivalent plane or direction. The series takes at each sign the one that lowers the energy most, as if the defect could turn. The values hold only for the printed form and its copies under the host's symmetry. Any form on an unlike site or along an unlike bond (basal instead of along c, or the reverse) wasn't strained, though it can lie close in energy and have slopes of the other sign.", "notes": [], "host_crystal": {"space_group": "P6_3mc", "a_b_c_Å": {"HSE06": [3.185, 3.185, 5.178], "DD-r²SCAN": [3.171, 3.171, 5.157], "r²SCAN": [3.184, 3.184, 5.184]}, "volume_per_atom_Å3": {"HSE06": 11.37, "DD-r²SCAN": 11.23, "r²SCAN": 11.38}, "bulk_modulus_GPa": {"HSE06": 199, "DD-r²SCAN": 209, "r²SCAN": 196}, "elastic_constants_in_HSE06_GPa": {"C11": 368, "C12": 134, "C13": 96, "C33": 402, "C44": 101, "C66": 117}, "band_gap_eV": {"HSE06": 3.22, "DD-r²SCAN": 3.81, "r²SCAN": 2.37}, "gap_under_pressure_meV_per_GPa": {"HSE06": 38.6, "DD-r²SCAN": 37.6, "r²SCAN": 35.7, "G₀W₀": 46.2}, "dipole_to_add_per_unit_charge_for_the_conduction_band_in_HSE06_eV": [5.9, 5.9, 11.2, 0.0, 0.0, 0.0]}, "states": [{"charge": 1, "net_spin_μB": 0, "structure_in_HSE06": {"point_group_within_0.1_Å": "m", "in_words": "One Li lies between the sites, with 3 N at 1.97 to 1.99 Å, 6 Ga at 2.34 to 2.45 Å and 1 P at 2.54 Å. One P has 4 Ga at 2.21 to 2.23 Å and 1 Li at 2.54 Å, and lies on a site of N, which in the perfect crystal has 4 neighbours at a mean 1.95 Å. The host's other largest moves are Ga by 0.31 Å and Ga by 0.30 Å.", "nearest_atoms_Å": ["P 0.77 0.45 -0.91", "Li -0.77 -0.45 0.91", "N 0.74 -1.42 1.72", "N -0.85 1.35 1.72", "N -2.37 -1.37 1.66", "Ga 2.58 1.49 -0.18", "Ga 0.85 -1.68 -0.25", "Ga 0.78 0.45 -3.13", "Ga -1.03 1.58 -0.25", "Ga -2.49 -1.43 -0.34", "Ga 0.86 0.49 2.35", "Ga -2.49 0.48 2.39", "Ga -0.83 -2.39 2.39"]}, "Bader_charges_and_volumes_in_HSE06": "Li +0.85 e and 2.5 Å³; P -1.18 e and 20.8 Å³; the perfect host's Ga +1.69 e and 9.1 Å³; the perfect host's N -1.69 e and 13.7 Å³", "elastic_dipole_eV": {"HSE06": [24.2, 24.0, 22.2, 0.3, 0.5, 0.2], "DD-r²SCAN": [25.2, 24.9, 23.2, 0.3, 0.5, 0.3], "r²SCAN": [24.5, 24.2, 22.3, 0.3, 0.5, 0.3]}, "relaxation_volume_Å3": {"HSE06": 18.9, "DD-r²SCAN": 18.7, "r²SCAN": 19.3}, "relaxation_volume_with_the_Fermi_level_at_the_conduction_band_Å3": {"HSE06": 25.1, "DD-r²SCAN": 24.8, "r²SCAN": 25.0}, "slopes_of_the_formation_energy": {"meV_per_%_of_biaxial_strain": {"(0 0 1)": {"HSE06": -376, "DD-r²SCAN": -389, "r²SCAN": -382}}, "meV_per_%_of_strain_under_uniaxial_stress": {"[1 0 0], [1 1 0]": {"HSE06": -129, "DD-r²SCAN": -133, "r²SCAN": -131}, "[0 1 0]": {"HSE06": -124, "DD-r²SCAN": -126, "r²SCAN": -125}}}}], "agreement_of_the_methods": "Each of the defect's volumes and slopes has 3 methods. Of the 5 that aren't close to zero, they agree on every sign, and their range is a median 3% of the largest size.", "series_in_HSE06": {"hydrostatic_pressure": {"volume_change_%": [-1.5, 0.0, 1.5], "pressure_GPa": [3.09, 0.0, -2.88], "band_gap_eV": [3.341, 3.225, 3.11], "charge_+1": {"change_in_formation_energy_meV": [356, 0, -346], "the_same_at_the_conduction_band_meV": [472, 0, -461], "mean_distance_from_Li_to_its_3_nearest_N_Å": [1.973, 1.98, 1.987], "mean_distance_from_P_to_its_4_nearest_Ga_Å": [2.216, 2.225, 2.234]}}, "biaxial_strain_on_(0 0 1)": {"strain_%": [-2.0, -1.0, 0.0, 1.0, 2.0], "stress_GPa": [-9.77, -4.71, 0.0, 4.37, 8.4], "volume_change_per_unit_strain": 1.52, "band_gap_eV": [3.321, 3.282, 3.225, 3.094, 2.944], "rise_of_the_valence_top_beyond_its_mean_slope_meV": [15, 4, 0, 62, 137], "charge_+1": {"change_in_formation_energy_meV": [783, 383, 0, -308, -593], "the_same_at_the_conduction_band_meV": [879, 440, 0, -439, -874], "mean_distance_from_Li_to_its_3_nearest_N_Å": [1.945, 1.963, 1.98, 1.998, 2.015], "mean_distance_from_P_to_its_4_nearest_Ga_Å": [2.205, 2.215, 2.225, 2.235, 2.246]}}, "uniaxial_stress_along_[1 0 0]_unless_another_is_named": {"strain_%": [-1.0, 0.0, 1.0], "stress_GPa": [-3.15, 0.0, 3.02], "volume_change_per_unit_strain": 0.52, "band_gap_eV": [3.206, 3.225, 3.166], "rise_of_the_valence_top_beyond_its_mean_slope_meV": [39, 0, 36], "charge_+1": {"direction": ["[0 1 0]", null, "[1 0 0]"], "change_in_formation_energy_meV": [164, 0, -94], "the_same_at_the_conduction_band_meV": [145, 0, -153], "mean_distance_from_Li_to_its_3_nearest_N_Å": [1.976, 1.98, 1.987], "mean_distance_from_P_to_its_4_nearest_Ga_Å": [2.222, 2.225, 2.229]}}}, "run_times": ["HSE06 relaxation and search for lower states of the perfect supercell, in the DFT code (156 atoms): 30 s on one H200.", "HSE06 relaxation and search for lower states, in the DFT code (157 atoms): 31 s on one H100.", "HSE06 relaxations and searches for lower states under strain of the perfect supercell, in the DFT code, 4 runs (156 atoms): 46 to 88 s each on one H200.", "HSE06 relaxations and searches for lower states under strain, in the DFT code (157 atoms): 181 s on one H100.", "DD-r²SCAN relaxation and search for lower states of the perfect supercell, in the DFT code (156 atoms): 40 s on one H200.", "DD-r²SCAN relaxation and search for lower states, in the DFT code (157 atoms): 48 s on one H100.", "r²SCAN relaxation and search for lower states of the perfect supercell, in the DFT code (156 atoms): 181 s on 8 vCPUs (AMD EPYC).", "r²SCAN relaxation and search for lower states, in the DFT code (157 atoms): 284 s on 8 vCPUs (Intel Xeon)."]}